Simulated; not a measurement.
{"reaction": "TiBr4 + HN(CH3)2 → Ti(N(CH3)2)Br3 + HBr", "what": "Protolysis in the gas: the N(CH3)2 of HN(CH3)2 takes the place of Br on Ti, and that leaves with its H.", "about": "One reaction of two uncharged molecules in the gas. The first is a precursor for atomic layer or chemical vapour deposition, a fragment of one or the product of its earlier exchanges, and the other a co-reactant, etchant, by-product or radical that it may meet. Such reactions run where doses overlap, and are only analogues of those on a surface. The reaction was listed by rule, so the same pair may react faster in another way, and its molecules may never have been made. Each is taken as a monomer, though some, such as BH3 and many of Al's, dimerise. Formulas show which atoms are joined, and no multiple bonds.", "method": {"program": "PySCF 2.15.1, in Gaussian basis sets with density fitting. Elements beyond Kr have scalar-relativistic core potentials, and lighter ones no relativity.", "search": "The learned potential OrbMol-v2 searched each molecule's shapes, conformers and spins. It sought the path from random guesses with the bonds half made, and by drawing the free molecules together, and followed each saddle down on both sides. Isomers of one complex are taken to interconvert freely.", "structures": "The lowest few forms of each molecule and the lowest path's saddles were relaxed in ωB97X-D3(BJ), in def2-TZVP with def2-SVP on C and H. So were that path's intermediates, and the reactants' complex and the deepest one where the potential binds them by over 34 kJ/mol, in one whole spin. That functional also gave the harmonic vibrations (by finite differences), the dipoles, the Mayer bond orders and the Hirshfeld charges, whose free atoms are spherical, spin-restricted Hartree–Fock ones.", "energies": "Single points on those structures in def2-TZVPD, with no counterpoise correction. ωB97M-V is the main method, and each molecule has the spin that is lowest in it. Open shells are unrestricted, and so is a singlet saddle, pair's complex or molecule with a partly filled d shell, where ωB97X-D3(BJ) finds that lower. Those states were tested for stability only in that functional, from which the others start. The d⁰ molecules of Cr, Ru and Os were tested too, unless a doubt says otherwise, but are taken as open shells only where all four functionals prefer that by 8 kJ/mol or more, since exact exchange favours it. Other singlet molecules are restricted and untested. r²SCAN has no exact exchange, and usually puts barriers too low. Spin–orbit coupling is left out, but for the levels of free O, OH and halogen atoms, which are from separate first-order PBE0 runs in our DFT code.", "CCSD(T)": "On restricted Hartree–Fock orbitals with a frozen core, in def2-TZVPP, plus MP2's change on going to def2-QZVPP. It isn't extrapolated to a complete basis. Transition metals' outer s and p shells, and the d shells of Ga to Br and In to I, are correlated in these valence bases with no counterpoise correction, which overbinds their saddles and complexes (by up to 26 kJ/mol, or 39%, in a few tests in MP2).", "thermal_terms": "Ideal gases at 1 bar, of rigid rotors with unscaled harmonic vibrations, each in one conformer. The entropy of modes under about 100 cm⁻¹ is damped by Grimme's formula. All the methods share these terms.", "rates": "Transition-state theory from the free reactants over each saddle, with Eckart's tunnelling. That is in series with their meeting, as hard spheres 5 Å across, and with the products' parting, by detailed balance with such a meeting (or for a single product, with its falling apart at kT/h). They're forward rates, in the limit of high pressure, with any complex in a steady state. An error of 10 kJ/mol changes one eightfold at 300 °C. The shared entropies' error can be tenfold too, and isn't in the spread."}, "known_errors": ["Against measurements on small molecules, ωB97M-V missed three of our five marks. Its reaction enthalpies are off by 7 kJ/mol on average (8%) in 27 cases with no transition metal, which passed, and by 20 (24%) in 14 with one, which missed. Its 16 rates of abstraction are off threefold on average, which passed. Its 12 other rates are off twentyfold, and their changes between like cases by 106%, which missed. The worst are its only two of transition metals: Ti(NMe2)4 with NH3 is ten million times too slow, for no known reason, and Fe(CO)4 with H2, which changes spin, 20,000 times too fast. Its 20 activation energies are off by 7 kJ/mol (42%), which missed. In that order CCSD(T), which lacks that Ti case, is off by 6%, 16%, elevenfold, eightfold and 21%. Four more cases have no calculated rate. Nearly all the rates are of silanes and germanes, and none is of Mo, W, Ru, Rh or Ir, nor of an exchange between centres, a silylation, an addition to an oxo or a transfer of O.", "In 47 random cases with a rate, most of them small, a separate search from other random starts gave one over ten times higher in 1 (2%), by 300,000 times, and over ten times lower in 2.", "DFT refines only the potential's lowest saddle for a stage, unless that fails. "], "molecules": {"TiBr4": {"spin": "singlet", "reacting_bonds": ["Ti–Br 2.30 Å, order 1.24"], "dipole_D": 0.0, "symmetry_number": 12}, "HN(CH3)2": {"spin": "singlet", "reacting_bonds": ["H–N 1.01 Å, order 0.98"], "dipole_D": 1.07, "symmetry_number": 1}, "Ti(N(CH3)2)Br3": {"spin": "singlet", "reacting_bonds": ["Ti–N 1.81 Å, order 1.26"], "dipole_D": 4.4, "symmetry_number": 1}, "HBr": {"spin": "singlet", "reacting_bonds": ["H–Br 1.42 Å, order 0.99"], "dipole_D": 0.95, "symmetry_number": 1}}, "reaction_enthalpy_at_298_K_kJ_mol": {"ωB97M-V": 21.3, "PW6B95-D3(BJ)": 30.8, "PBE0-D3(BJ)": 28.7, "r²SCAN-D4": 31.6, "CCSD(T)": 20.7, "range": "10.9 kJ/mol, 41% of their mean size", "signs": "agree"}, "of_which_zero_point_kJ_mol": -13.8, "reaction_entropy_at_298_K_J_mol_K": -0.6, "ωB97M-V_reaction_free_energy_at_1_bar_kJ_mol": {"100 °C": 21.8, "200 °C": 21.9, "300 °C": 21.9, "400 °C": 21.8}, "paths": [{"whole_spin": "singlet", "tries": 128, "path": "The lowest found. A lower one may exist.", "stages": [{"saddle_between": "the reactants' complex and the products' complex, by descents in DFT", "imaginary_mode_cm-1": "778i", "enthalpy_over_the_free_reactants_at_298_K_kJ_mol": {"ωB97M-V": 40.2, "PW6B95-D3(BJ)": 44.1, "PBE0-D3(BJ)": 28.9, "r²SCAN-D4": 27.0, "range": "17.1 kJ/mol, 49% of their mean size", "signs": "agree"}, "of_which_zero_point_kJ_mol": -13.8, "entropy_at_298_K_J_mol_K": -148.6, "parting": ["Ti–Br 3.41 Å, order 0.21", "H–N 1.37 Å, order 0.27"], "forming": ["Ti–N 1.91 Å, order 0.96", "H–Br 1.62 Å, order 0.69"], "charge_on_the_first_reactants_atoms_e": -0.2, "structure_Å": "Ti 0.00 0.00 0.00; Br 1.39 0.11 1.84; Br -1.92 1.28 0.10; Br -0.70 -2.20 -0.15; Br 1.49 2.95 -0.83; C 0.12 0.17 -2.89; H -0.14 -0.86 -3.20; H -0.80 0.74 -2.73; H 0.69 0.66 -3.70; N 0.93 0.15 -1.67; H 1.25 1.45 -1.39; C 2.20 -0.58 -1.80; H 2.81 -0.10 -2.58; H 2.01 -1.63 -2.07; H 2.75 -0.54 -0.86"}], "lowest_complexes_found": [{"what": "the reactants' complex", "enthalpy_over_the_free_reactants_at_298_K_kJ_mol": {"ωB97M-V": -77.4, "PW6B95-D3(BJ)": -75.0, "PBE0-D3(BJ)": -76.3, "r²SCAN-D4": -69.5, "range": "7.9 kJ/mol, 11% of their mean size", "signs": "agree"}, "entropy_at_298_K_J_mol_K": -163.3, "parting": ["Ti–Br 2.35 Å, order 1.13", "H–N 1.02 Å, order 0.94"], "forming": ["Ti–N 2.31 Å, order 0.42", "H–Br 2.99 Å, order 0.00"], "charge_on_the_first_reactants_atoms_e": -0.21}]}], "rates": {"°C": [100, 200, 300, 400], "log10_rate_constant_cm3_per_molecule_and_s": {"ωB97M-V": [-19.8, -18.6, -17.7, -17.1], "PW6B95-D3(BJ)": [-20.3, -19.0, -18.1, -17.4], "PBE0-D3(BJ)": [-18.2, -17.3, -16.7, -16.3], "r²SCAN-D4": [-18.1, -17.2, -16.6, -16.2], "range": [2.2, 1.8, 1.5, 1.2]}, "ωB97M-V_log10_chance_per_collision": [-10.3, -9.1, -8.4, -7.8], "ωB97M-V_limited_at_300_°C_by": "a saddle", "ωB97M-V_tunnelling_factor_at_the_highest_saddle": [1.5, 1.3, 1.2, 1.1]}, "run_times": ["search over shapes, conformers and spins, with the learned potential OrbMol-v2, 4 runs (2 to 13 atoms): 14 to 37 s each on 4 vCPUs (AMD EPYC, Intel Xeon).", "ωB97X-D3(BJ) relaxations and vibrations, and single points in four functionals, in PySCF, 2 runs (5 to 13 atoms): 581 to 1,107 s each on 8 vCPUs (AMD EPYC).", "ωB97X-D3(BJ) relaxations and vibrations, and single points in four functionals, in PySCF, 2 runs (2 to 10 atoms): 10 to 95 s each on 4 vCPUs (AMD EPYC).", "search for a reaction's path, with the learned potential OrbMol-v2, 2 runs (15 atoms): 344 to 346 s each on 16 vCPUs (AMD EPYC).", "ωB97X-D3(BJ) saddle search and vibrations, and single points in four functionals, in PySCF (15 atoms): 5,172 s on 16 vCPUs (AMD EPYC).", "ωB97X-D3(BJ) relaxation of a complex, its vibrations, and single points in four functionals, in PySCF (15 atoms): 3,966 s on 16 vCPUs (AMD EPYC).", "CCSD(T) in a triple-zeta basis, and MP2 in that and a quadruple-zeta one, in PySCF (5 atoms): 996 s on 16 vCPUs (AMD EPYC).", "CCSD(T) in a triple-zeta basis, and MP2 in that and a quadruple-zeta one, in PySCF, 2 runs (2 to 10 atoms): 6 to 91 s each on 4 vCPUs (AMD EPYC).", "CCSD(T) in a triple-zeta basis, and MP2 in that and a quadruple-zeta one, in PySCF (13 atoms): 4,636 s on 32 vCPUs (AMD EPYC)."]}